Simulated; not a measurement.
{"property": "local vibrational modes of a defect", "host": "α-quartz SiO₂", "formula": "SiO2", "defect": "N on a site of O", "symbol": "N_O", "charge": "+1", "space_group_of_the_host": "P3_221", "series": ["Local modes of an atom on a site of O in α-quartz SiO₂", "Local modes of N_O in α-quartz SiO₂, by charge", "Local modes of N_O(+1) across hosts"], "method": "Every value is calculated by DFT, and not measured, in the plane-wave PAW program VASP 6.6.1, and is in the meta-GGA r²SCAN unless it's under another method's name. The cell has 72 sites, on the lattice of r²SCAN in our DFT code, with one mean-value k-point, a cutoff of 500 eV and the PAW files N_GW_new, O_GW_new and Si. Its charge has a uniform background, and its forces no correction for that. Each run began with a rough one in PBEsol, from neutral atoms, whose mismatch in charge can set off a BRMIX warning there. The form and spin that it starts from were the lowest at this charge in HSE06, in a search of many sites, shapes and spins in our DFT code, on an earlier build, in which this charge is stable for some Fermi levels. That leaves out states whose carrier spreads into the host's bands. Such a search misses a lower form in about 4% of cases. r²SCAN relaxed that start, and moved the light atom (N#1) by ±0.02 Å along three axes. The other force constants began as the perfect supercell's in r²SCAN, with guessed springs for new bonds. Those that a local mode needs were then calculated, by further moves along it, until at least 95% of it lay along calculated moves. That analysis is by our own code. To compare methods, the screened hybrid HSE06 and the GGAs PBEsol and RPBE were each set to relax the defect in that cell, and to move it there along the highest of those modes, up to three (only the highest of a degenerate set), allowing for a small change in their shape. All keep that one lattice. Each method's own would change its values. There is no dispersion term, spin–orbit coupling, temperature or zero-point expansion of the lattice.", "lab_check": "For modes of heavier atoms, r²SCAN passed a check against 45 measured lines in semiconductors, with none in an oxide. It found no mode for one. Its harmonic values of the rest were 2.0% off on average and 9% at worst, and its changes between defects in one host were 8% off, with the right sign in 269 of the 270 that were over 3%. HSE06 was about 2% off, and PBEsol and RPBE 3 to 4% too low. Over both H and heavier atoms, 45 isotope shifts were 4.6% off. Most of the measured lines were read in abstracts, reviews and tables, and no mode in a gap of the host's bands was among them.", "known_error": "In 95 defects in oxides, nitrides and other crystals with wide gaps, a cell of about twice this size changed local modes by 0.5% on average and 2.6% at most, but for one that relaxed otherwise. A 2×2×2 k-mesh changed those of about 120 defects by 0.2% on average and 3% at most. Harder PAW files at 950 eV changed 115 defects' modes by 0.5% on average and 7% at most. Moving every atom changed three defects' by at most 0.2%. A mode near a band's edge can count as local in one cell and not in another, and one can be missed if it's weakly localised, above all in a gap, or if it lies mostly on a displaced neighbour. Under 1,000 cm⁻¹ HSE06's values, which come from its forces, are now and then rough. ", "definitions": "A local mode here lies outside the perfect crystal's phonon bands (over 1% above their top, or in a gap and 2.5% clear of them), and has at least 30% of its kinetic energy on the light atoms and their neighbours. The defect's other atoms may have modes of their own, which are given apart, and only where they were calculated and lie over 2% above the bands. The point group is that of the atoms within about 3 Å of the defect, to 0.05 Å. Modes that it makes degenerate are given as one, at their mean, since the cell's shape and its k-points can split them, and can lower the point group too. Wavenumbers are harmonic unless they're called anharmonic, and are for each element's commonest isotope. Whether a mode shows in infrared absorption or Raman scattering isn't calculated. A light atom's force constants and own wavenumbers are with every other atom held, along its three principal axes, and aren't lines of a spectrum. Its quartiles are those of the wavenumbers among which its kinetic energy along that axis is shared once all atoms move. Inside the host's bands these are rough, since they rest mostly on the perfect crystal's force constants, and are no sharp lines. A small v is a vacancy.", "structure_in_r²SCAN": {"shape": "One N lies on a 2-fold site of O, with 2 Si at 1.79 Å.", "point_group": "C1", "atoms_Å": {"N#1": "0.000 0.000 0.000", "Si#2": "0.628 -1.439 0.854", "Si#3": "-1.036 0.828 -1.203"}, "largest_force_left_eV/Å": 0.006}, "electrons_in_r²SCAN": {"net_spin_μB": 2, "moments_in_the_atoms'_spheres_μB": {"N#1": 1.25}, "least_gap_within_one_spin_at_the_k_point_eV": 1.35, "energies_of_other_net_spins_above_it_unrelaxed_eV": {"0 μB, with every electron paired (opposed spins weren't tried, and may lie lower)": 1.52, "4 μB": 7.11}}, "top_of_the_host's_phonon_bands_in_r²SCAN": "1226 cm⁻¹, from the force constants of a perfect cell of 144 sites. Those lack the long-range field of the longest longitudinal optical waves, which may lie higher, or in a gap. Without that field a gap among the optical bands can also close, and a mode in it then isn't listed.", "local_modes": [{"r²SCAN_wavenumber_cm⁻¹": 898, "degeneracy": 1, "lies": "in the gap between the host's phonon bands, from 861 to 1062 cm⁻¹, but so near them that the longest longitudinal optical waves, which the cell lacks, may reach it", "motion": "N#1 moves to and fro between Si#2 and Si#3, lengthening one distance as it shortens the other: an asymmetric stretch.", "shares_of_its_kinetic_energy": {"N#1": 0.77, "Si#2": 0.11, "Si#3": 0.09}, "moves_for_a_longest_of_1": {"N#1": "-0.47 0.66 -0.58", "Si#2": "0.13 -0.20 0.13", "Si#3": "0.12 -0.12 0.17"}, "changes_of_bonds_with_those_moves": {"N#1–Si#2": 1.24, "N#1–Si#3": -1.21}, "direction_of_N#1's_move": "54° from the c axis", "isotopes_in_r²SCAN": [{"change": "¹⁵N in place of ¹⁴N at N#1", "no_value": "It then mixes with other modes, or no longer counts as local."}], "by_method_cm⁻¹": {"r²SCAN": 898, "HSE06": 874, "PBEsol": 947, "RPBE": 920}, "methods'_range_as_%_of_their_mean": 8.0}], "light_atoms_in_r²SCAN": [{"atom": "N#1", "neighbours_Å": {"Si#2": 1.787, "Si#3": 1.791}, "angle_between_them_°": 154, "principal_axes": [{"axis": "-0.47 0.66 -0.58", "force_constant_eV/Å²": 34.5, "own_wavenumber_cm⁻¹": 819, "quartiles_cm⁻¹": [900, 900, 900]}, {"axis": "0.42 0.75 0.51", "force_constant_eV/Å²": 6.56, "own_wavenumber_cm⁻¹": 357, "quartiles_cm⁻¹": [260, 370, 400]}, {"axis": "0.78 0.00 -0.63", "force_constant_eV/Å²": 4.92, "own_wavenumber_cm⁻¹": 309, "quartiles_cm⁻¹": [210, 310, 380]}]}], "bonds_by_method_Å": {"mean from N#1 to Si#2 and Si#3": {"r²SCAN": 1.789, "HSE06": 1.804, "PBEsol": 1.761, "RPBE": 1.775}}, "host_crystal": {"primitive_cell_Å": ["4.9192 0.0000 0.0000", "-2.4596 4.2602 0.0000", "0.0000 0.0000 5.4160"], "supercell_matrices": {"72 sites": [[-1, -2, -1], [1, 2, -1], [2, 0, -1]]}}, "run_times": ["r²SCAN relaxation, force constants and local modes, in VASP, in the small cell (72 atoms): 2,345 s on 16 vCPUs (Intel Xeon).", "HSE06 relaxation and displacements, in VASP, in the small cell (72 atoms): 1,966 s on 32 vCPUs (AMD EPYC).", "PBEsol relaxation and displacements, in VASP, in the small cell (72 atoms): 300 s on 16 vCPUs (Intel Xeon).", "RPBE relaxation and displacements, in VASP, in the small cell (72 atoms): 457 s on 16 vCPUs (AMD EPYC).", "r²SCAN single point at another spin, in VASP, in the small cell, 2 runs (72 atoms): 120 to 160 s each on 16 vCPUs (AMD EPYC)."]}